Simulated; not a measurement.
{"series": "Selective deposition: Ru(dmbd)(CO)₃ [tricarbonyl(2,3-dimethylbutadiene)ruthenium] on a layer of each inhibitor on methylated amorphous SiO₂ (a model of SiOCH), with 2.8 Si–CH₃ and 1.4 OH per nm²", "what_changes": "the inhibitor", "about": "These values are gathered from the members' own records, and the series may have further members that aren't given here. A pair of members is compared in the methods that have both. The methods disagree on it if two put it in opposite orders, each by more than any stated margin, and it's otherwise too close to tell if one is within that margin. Signs are counted likewise. A percentage is null where the mean size is within the margin. Agreement between methods doesn't show that they're right.", "quantities": [{"quantity": "the whole precursor's adsorption energy on the full layer, in eV", "methods_and_checks": ["Plane-wave PAW DFT on slabs in the DFT code. Learned potentials proposed the structures, r²SCAN+rVV10 converged them, and any other method is a single point on those. Energies have no zero-point terms. Each member has the fastest of its searched reactions, by transition-state theory at 250 °C and 10 Pa, so the sort can change along the series. A product can fall back until its by-product leaves, or until a further step uses it up, which is assumed to take a second. An H atom that splits off an arriving molecule on a metal is assumed not to return. The layer is one packing in a small periodic cell, on an ideal slab, and a missing molecule repeats in every cell. A real layer has a range of gaps, and boundaries and dirt, and can spread aside to make room. A co-reactant can also change it, as by hydrolysing a silane's remaining ligands. So these numbers don't say whether a real film grows. No barrier in a layer has been checked against a measurement. Forty cases on layers were searched again, from another seed and with twice the effort. In r²SCAN+rVV10, 76 bound states moved by 0.06 eV on average (5% of the binding), and three were lower by 0.2 to 0.9 eV. 126 reactions' tops moved by 0.15 eV (13% of their mean distance from the gas's level): 12 were lower by 0.2 to 1.3 eV, and 14 higher by 0.2 to 1.0. So the fastest rate at 250 °C moved over a hundredfold on 17 of 75 faces. Both searches share their potentials and their rules for sites, and can miss the same path. These are calculated steps on ideal slabs, and no forecast of whether or where a film grows, even where the methods agree. A rule that we built on such steps called 22 of 50 published cases of selective deposition rightly (44%), where always saying “no selectivity” gets 25."], "members": [{"member": "AcOH [acetic acid]", "r²SCAN+rVV10": -0.59, "rev-vdW-DF2": -0.51, "optB88-vdW": -0.84, "HSE06-D3(BJ)": -0.68, "ωB97M-V": -0.67}, {"member": "BuPO₃H₂ [butylphosphonic acid]", "r²SCAN+rVV10": -0.74, "rev-vdW-DF2": -0.68, "optB88-vdW": -0.98, "HSE06-D3(BJ)": -0.82, "ωB97M-V": -0.8}, {"member": "SiMe₂(NMe₂)₂ [bis(dimethylamino)dimethylsilane]", "r²SCAN+rVV10": -0.61, "rev-vdW-DF2": -0.54, "optB88-vdW": -0.83, "HSE06-D3(BJ)": -0.67, "ωB97M-V": -0.68}, {"member": "SiMe₃(NMe₂) [(dimethylamino)trimethylsilane]", "r²SCAN+rVV10": -0.6, "rev-vdW-DF2": -0.47, "optB88-vdW": -0.79, "HSE06-D3(BJ)": -0.65, "ωB97M-V": -0.68}], "agreement": {"margin": 0.1, "all methods": {"on_each_member's_sign": {"agree": 4, "disagree": 0}, "on_each_pair's_order": {"agree": 3, "disagree": 0, "too_close_to_tell": 3}}, "rev-vdW-DF2 against r²SCAN+rVV10": {"on_each_member's_sign": {"agree": 4, "disagree": 0}, "on_each_pair's_order": {"agree": 3, "disagree": 0, "too_close_to_tell": 3}, "mean_difference": 0.085, "mean_absolute_difference_as_percent_of_the_mean_size": 13.4, "mean_absolute_difference_in_changes_between_members_as_percent_of_their_mean_size": null}, "optB88-vdW against r²SCAN+rVV10": {"on_each_member's_sign": {"agree": 4, "disagree": 0}, "on_each_pair's_order": {"agree": 3, "disagree": 0, "too_close_to_tell": 3}, "mean_difference": -0.225, "mean_absolute_difference_as_percent_of_the_mean_size": 35.4, "mean_absolute_difference_in_changes_between_members_as_percent_of_their_mean_size": null}, "HSE06-D3(BJ) against r²SCAN+rVV10": {"on_each_member's_sign": {"agree": 4, "disagree": 0}, "on_each_pair's_order": {"agree": 3, "disagree": 0, "too_close_to_tell": 3}, "mean_difference": -0.07, "mean_absolute_difference_as_percent_of_the_mean_size": 11.0, "mean_absolute_difference_in_changes_between_members_as_percent_of_their_mean_size": null}, "ωB97M-V against r²SCAN+rVV10": {"on_each_member's_sign": {"agree": 4, "disagree": 0}, "on_each_pair's_order": {"agree": 3, "disagree": 0, "too_close_to_tell": 3}, "mean_difference": -0.0725, "mean_absolute_difference_as_percent_of_the_mean_size": 11.4, "mean_absolute_difference_in_changes_between_members_as_percent_of_their_mean_size": null}}}, {"quantity": "the energy of the fastest reaction's top on the full layer, from the reactants, in eV", "methods_and_checks": ["Plane-wave PAW DFT on slabs in the DFT code. Learned potentials proposed the structures, r²SCAN+rVV10 converged them, and any other method is a single point on those. Energies have no zero-point terms. Each member has the fastest of its searched reactions, by transition-state theory at 250 °C and 10 Pa, so the sort can change along the series. A product can fall back until its by-product leaves, or until a further step uses it up, which is assumed to take a second. An H atom that splits off an arriving molecule on a metal is assumed not to return. The layer is one packing in a small periodic cell, on an ideal slab, and a missing molecule repeats in every cell. A real layer has a range of gaps, and boundaries and dirt, and can spread aside to make room. A co-reactant can also change it, as by hydrolysing a silane's remaining ligands. So these numbers don't say whether a real film grows. No barrier in a layer has been checked against a measurement. Forty cases on layers were searched again, from another seed and with twice the effort. In r²SCAN+rVV10, 76 bound states moved by 0.06 eV on average (5% of the binding), and three were lower by 0.2 to 0.9 eV. 126 reactions' tops moved by 0.15 eV (13% of their mean distance from the gas's level): 12 were lower by 0.2 to 1.3 eV, and 14 higher by 0.2 to 1.0. So the fastest rate at 250 °C moved over a hundredfold on 17 of 75 faces. Both searches share their potentials and their rules for sites, and can miss the same path. These are calculated steps on ideal slabs, and no forecast of whether or where a film grows, even where the methods agree. A rule that we built on such steps called 22 of 50 published cases of selective deposition rightly (44%), where always saying “no selectivity” gets 25."], "members": [{"member": "AcOH [acetic acid]", "note": "Ru(dmbd)(CO)₃ → Ru(dmbd)(CO)₂* + CO.", "r²SCAN+rVV10": 1.05, "rev-vdW-DF2": 1.15, "optB88-vdW": 0.8, "HSE06-D3(BJ)": 1.04, "ωB97M-V": 0.85}, {"member": "SiMe₂(NMe₂)₂ [bis(dimethylamino)dimethylsilane]", "note": "[C₄H₁₂NSi]* + Ru(dmbd)(CO)₃ → [C₄H₁₂NSi]Ru(dmbd)(CO)₂* + CO, where the inhibitor's group is in square brackets.", "r²SCAN+rVV10": 1.15, "rev-vdW-DF2": 1.18, "optB88-vdW": 0.93, "HSE06-D3(BJ)": 1.26, "ωB97M-V": 1.16}, {"member": "SiMe₃(NMe₂) [(dimethylamino)trimethylsilane]", "note": "Ru(dmbd)(CO)₃ → Ru(dmbd)(CO)₂* + CO. Its top is a constrained structure, and no saddle. Its product has no bond to the surface, and may desorb.", "r²SCAN+rVV10": 1.28, "rev-vdW-DF2": 1.43, "optB88-vdW": 1.05, "HSE06-D3(BJ)": 1.28, "ωB97M-V": 0.99}], "agreement": {"margin": 0.1, "all methods": {"on_each_member's_sign": {"agree": 3, "disagree": 0}, "on_each_pair's_order": {"agree": 1, "disagree": 1, "too_close_to_tell": 1}}, "rev-vdW-DF2 against r²SCAN+rVV10": {"on_each_member's_sign": {"agree": 3, "disagree": 0}, "on_each_pair's_order": {"agree": 2, "disagree": 0, "too_close_to_tell": 1}, "mean_difference": 0.0933, "mean_absolute_difference_as_percent_of_the_mean_size": 8.0, "mean_absolute_difference_in_changes_between_members_as_percent_of_their_mean_size": 52.2}, "optB88-vdW against r²SCAN+rVV10": {"on_each_member's_sign": {"agree": 3, "disagree": 0}, "on_each_pair's_order": {"agree": 2, "disagree": 0, "too_close_to_tell": 1}, "mean_difference": -0.233, "mean_absolute_difference_as_percent_of_the_mean_size": 20.1, "mean_absolute_difference_in_changes_between_members_as_percent_of_their_mean_size": 13.0}, "HSE06-D3(BJ) against r²SCAN+rVV10": {"on_each_member's_sign": {"agree": 3, "disagree": 0}, "on_each_pair's_order": {"agree": 1, "disagree": 0, "too_close_to_tell": 2}, "mean_difference": 0.0333, "mean_absolute_difference_as_percent_of_the_mean_size": 3.4, "mean_absolute_difference_in_changes_between_members_as_percent_of_their_mean_size": 52.2}, "ωB97M-V against r²SCAN+rVV10": {"on_each_member's_sign": {"agree": 3, "disagree": 0}, "on_each_pair's_order": {"agree": 1, "disagree": 1, "too_close_to_tell": 1}, "mean_difference": -0.16, "mean_absolute_difference_as_percent_of_the_mean_size": 14.4, "mean_absolute_difference_in_changes_between_members_as_percent_of_their_mean_size": 130.4}}}]}